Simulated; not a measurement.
{"subject": "Diffusion of Ru along the Σ11 (113)[1-10] symmetric tilt boundary of Rh (fcc)", "series": ["Solutes and the host's own atoms diffusing along the Σ11 (113)[1-10] symmetric tilt boundary of Rh (fcc), in which the moving element changes", "Diffusion of Ru along grain boundaries of Rh (fcc), in which the boundary changes", "Diffusion of Ru along the Σ11 (113)[1-10] symmetric tilt boundary of metals, in which the host changes"], "method": "Plane-wave PAW r²SCAN, at a cutoff of 450 eV, with no spin–orbit coupling, zero-point energy, tunnelling or entropy. The periodic cell has 168 sites and one defect, 8.9 Å from its images. Its size is fixed, as are the atoms at its second boundary, 13.9 Å away. The perfect crystal's cell has 108 sites, and meshes that are about as dense. A learned potential proposed the defect's forms and the hops between them, some of several atoms at once, within about 4.5 Å of the boundary. An optimiser of ours then relaxed on r²SCAN's forces the forms that might be lowest, and the forms and saddles of the lowest routes, aiming at 0.03 eV/Å, on 5 k-points and with a Gaussian smearing of 0.25 eV. Those runs had no spin. It passed by those of the host's hops that the potential, corrected by the case's DFT results, put about 0.3 eV or more under their route's top. Hops in which atoms pass from site to site in a ring round the cell were left out. Each relaxed hop was traced from end to end, in steps that move no atom by more than about 1 Å, so a short one may have no points but its ends and its top. No frequencies were calculated. Each energy is a single point on 24 k-points, with a search for lower electronic states, extrapolated from a smearing of 0.15 eV. There the program solves a few k-points and interpolates to the rest, and the search's trials take a coarser mesh. The other methods are such single points on r²SCAN's deciding structures, on 24 k-points, scaled to their own volume of Rh: PBEsol (360 eV, lengths × 0.9943) and RPBE (360 eV, lengths × 1.0142). Lengths, charges and moments are r²SCAN's. A route is a chain of hops that carries Ru on without end, at least partly along the named direction, and its migration barrier is its highest point over that defect's lowest form. A guest and its vacancy or extra atom travel together, within about half the cell's width, so routes on which they part are left out. Each activation energy counts from the lowest state in its own cell, so where the boundary binds the mover it can have a higher one than the crystal and still carry more. An activation energy adds the cost of forming that defect from the lowest state of Ru in the same cell, with the host's atoms taken from or given to the perfect crystal.", "known_errors": "In random cases without a gap, a second search, twice as hard and on another potential, changed the easiest direction's value by 0.03 eV on average (2% of the mean value), and by over 0.1 eV in 4 of 32, and the other direction's by 0.02 eV on average (1% of the mean value), and by over 0.1 eV in 3 of 32. In tests, mostly of metals' grain boundaries, a new search in a cell of about twice the area changed the easiest direction's value by 0.15 eV on average (8% of the mean value), and by over 0.1 eV in 7 of 12, and the other direction's by 0.13 eV on average (6% of the mean value), and by over 0.1 eV in 3 of 11. One ordered boundary or interface at 0 K isn't a real one, which is more disordered and has many routes.", "lab_check": "This sort missed its lab check, of activation energies in metals. Differences between guests in one metal were off by 0.41 eV, or 148% of their measured size. Differences between metals' self-diffusion were off by 0.50 eV, or 54% of their measured size. Most guests' measurements are of the triple product, which includes segregation, and were compared with the route's top over the guest in the perfect crystal. The median of three of our higher-energy boundaries stood for a polycrystal. Each was taken in its easiest direction, though a real polycrystal needs the harder ones too.", "clean_boundary": {"method": "r²SCAN", "crystal": "fcc", "sigma": 11, "disorientation_deg": 50.48, "energy_J_m2": 0.515, "excess_volume_A": 0.12, "work_of_separation_J_m2": 4.86, "roomiest_hole_radius_A": 2.05, "roomiest_hole_radius_in_the_bulk_A": 1.9, "repeat_in_coincidence_cells": 1, "found_by": "A search of 3,020 trials on interatomic potentials, ranked by the learned PET-MAD, varied the grains' slide, the boundary's number of atoms and its repeat, at the crystal's composition. r²SCAN relaxed the lowest candidates, and this is the lowest of those that ended soundly, or the simplest that ties with it."}, "doubts": ["Some of these results are doubtful; see the notes after them."], "in_the_perfect_crystal": [{"defect": "Ru on a site", "searched": {"PET-MAD": {"starts": 5, "forms": 1}, "r²SCAN": {"forms": 1}}, "forms": [{"form": "A", "Ru": {"neighbours_A": {"Rh": [2.67, 2.67, 2.67, 2.67, 2.67, 2.67, 2.67, 2.67, 2.67, 2.67, 2.67, 2.67]}, "next_atom_beyond_those_A": 3.8, "Voronoi_volume_A3": 13.5, "from_the_nearest_Rh_site_A": 0.0, "Bader_charge_e": 0.25}, "over_the_lowest_form_eV": {"r²SCAN": 0.0}}], "lowest_form_over_the_lowest_state_of_Ru_here_eV": {"r²SCAN": 0.0, "PBEsol": 0.0, "RPBE": 0.0}}, {"defect": "Ru in place of Rh, with one Rh vacancy", "searched": {"PET-MAD": {"starts": 20, "forms": 5, "paths": 11}, "r²SCAN": {"forms": 5, "paths": 1}}, "forms": [{"form": "A", "Ru": {"neighbours_A": {"Rh": [2.66, 2.66, 2.66, 2.66, 2.67, 2.67, 2.68, 2.68, 2.68, 2.68, 2.69, 2.69]}, "next_atom_beyond_those_A": 3.79, "Voronoi_volume_A3": 13.6, "from_the_nearest_Rh_site_A": 0.02, "Bader_charge_e": 0.26}, "emptiest_Rh_site_before_it_was_emptied": {"neighbours_A": {"Rh": [2.69, 2.69, 2.69, 2.69, 2.69, 2.69, 2.69, 2.69, 2.69, 2.69, 2.69, 2.69]}, "next_atom_beyond_those_A": 3.8, "Voronoi_volume_A3": 13.7}, "nearest_atom_to_that_site_now_A": 2.64, "Ru_to_that_A": 5.35, "over_the_lowest_form_eV": {"r²SCAN": 0.0}}, {"form": "B", "Ru": {"neighbours_A": {"Rh": [2.66, 2.66, 2.66, 2.66, 2.67, 2.67, 2.67, 2.67, 2.69, 2.69, 2.69, 2.69]}, "next_atom_beyond_those_A": 3.8, "Voronoi_volume_A3": 13.5, "from_the_nearest_Rh_site_A": 0.02, "Bader_charge_e": 0.23}, "emptiest_Rh_site_before_it_was_emptied": {"neighbours_A": {"Rh": [2.69, 2.69, 2.69, 2.69, 2.69, 2.69, 2.69, 2.69, 2.69, 2.69, 2.69, 2.69]}, "next_atom_beyond_those_A": 3.8, "Voronoi_volume_A3": 13.7}, "nearest_atom_to_that_site_now_A": 2.64, "Ru_to_that_A": 3.78, "over_the_lowest_form_eV": {"r²SCAN": 0.02}}, {"form": "C", "Ru": {"neighbours_A": {"Rh": [2.67, 2.67, 2.67, 2.67, 2.67, 2.67, 2.67, 2.68, 2.68, 2.68, 2.69, 2.69]}, "next_atom_beyond_those_A": 3.8, "Voronoi_volume_A3": 13.5, "from_the_nearest_Rh_site_A": 0.0, "Bader_charge_e": 0.24}, "emptiest_Rh_site_before_it_was_emptied": {"neighbours_A": {"Rh": [2.69, 2.69, 2.69, 2.69, 2.69, 2.69, 2.69, 2.69, 2.69, 2.69, 2.69, 2.69]}, "next_atom_beyond_those_A": 3.8, "Voronoi_volume_A3": 13.7}, "nearest_atom_to_that_site_now_A": 2.64, "Ru_to_that_A": 4.65, "over_the_lowest_form_eV": {"r²SCAN": 0.05}}, {"form": "D", "Ru": {"neighbours_A": {"Rh": [2.63, 2.64, 2.64, 2.64, 2.66, 2.66, 2.66, 2.68, 2.68, 2.68, 2.68]}, "next_atom_beyond_those_A": 3.76, "Voronoi_volume_A3": 14.3, "from_the_nearest_Rh_site_A": 0.01, "Bader_charge_e": 0.25}, "emptiest_Rh_site_before_it_was_emptied": {"neighbours_A": {"Rh": [2.69, 2.69, 2.69, 2.69, 2.69, 2.69, 2.69, 2.69, 2.69, 2.69, 2.69, 2.69]}, "next_atom_beyond_those_A": 3.8, "Voronoi_volume_A3": 13.7}, "nearest_atom_to_that_site_now_A": 2.63, "Ru_to_that_A": 2.67, "over_the_lowest_form_eV": {"r²SCAN": 0.08}}], "lowest_form_over_the_lowest_state_of_Ru_here_eV": {"r²SCAN": 1.79, "PBEsol": 2.03, "RPBE": 1.68}, "main_hops": [{"hop": 1, "between_forms": ["D", "D"], "atoms_that_move_A": [["Ru", 2.66]], "Ru_at_the_top": {"neighbours_A": {"Rh": [2.44, 2.44, 2.44, 2.44, 2.88, 2.89, 2.9, 2.9]}, "next_atom_beyond_those_A": 3.53, "Voronoi_volume_A3": 17.0, "Bader_charge_e": 0.4, "moment_muB": 1.63}, "top_over_its_two_ends_eV": {"r²SCAN": [2.04, 2.04]}, "top_over_the_lowest_form_eV": {"r²SCAN": 2.12}}], "lowest_route_in_any_direction": {"hops_in_a_repeat": 4, "repeat_A": 2.69, "highest_hop": 1, "migration_barrier_eV": {"r²SCAN": 2.12, "PBEsol": 2.41, "RPBE": 2.08}}}, {"defect": "Ru as an interstitial, or on a site beside an interstitial Rh atom", "not_calculated": "The learned potential put this defect's forms, and any routes that it found, over 1 eV above another's."}], "at_the_boundary": [{"defect": "Ru on a site", "searched": {"PET-MAD": {"starts": 20, "forms": 4}, "r²SCAN": {"forms": 4}}, "forms": [{"form": "A", "Ru": {"height_A": 2.32, "neighbours_A": {"Rh": [2.62, 2.63, 2.64, 2.67, 2.67, 2.69, 2.69, 2.69, 2.7, 2.7, 2.7, 2.7]}, "next_atom_beyond_those_A": 3.78, "Voronoi_volume_A3": 13.5, "from_the_nearest_Rh_site_A": 0.01, "Bader_charge_e": 0.24}, "over_the_lowest_form_eV": {"r²SCAN": 0.0}}, {"form": "B", "Ru": {"height_A": 1.28, "neighbours_A": {"Rh": [2.51, 2.62, 2.62, 2.62, 2.62, 2.64, 2.67, 2.68, 2.72, 2.74, 2.75]}, "next_atom_beyond_those_A": 3.7, "Voronoi_volume_A3": 13.8, "from_the_nearest_Rh_site_A": 0.02, "Bader_charge_e": 0.25}, "over_the_lowest_form_eV": {"r²SCAN": 0.02}}, {"form": "C", "Ru": {"height_A": 0.0, "neighbours_A": {"Rh": [2.67, 2.67, 2.7, 2.7, 2.7, 2.71, 2.71, 2.71, 2.71, 2.71, 2.75, 2.75]}, "next_atom_beyond_those_A": 3.85, "Voronoi_volume_A3": 14.3, "from_the_nearest_Rh_site_A": 0.03, "Bader_charge_e": 0.22}, "over_the_lowest_form_eV": {"r²SCAN": 0.1}}], "lowest_form_over_the_lowest_state_of_Ru_here_eV": {"r²SCAN": 0.0, "PBEsol": 0.0, "RPBE": 0.0}}, {"defect": "Ru in place of Rh, with one Rh vacancy", "searched": {"PET-MAD": {"starts": 103, "forms": 74, "paths": 133}, "r²SCAN": {"forms": 24, "paths": 7, "further_tops_looked_at": 1}}, "forms": [{"form": "A", "Ru": {"height_A": 3.49, "neighbours_A": {"Rh": [2.62, 2.63, 2.66, 2.66, 2.67, 2.67, 2.68, 2.68, 2.69, 2.69, 2.7, 2.71]}, "next_atom_beyond_those_A": 3.78, "Voronoi_volume_A3": 13.5, "from_the_nearest_Rh_site_A": 0.02, "Bader_charge_e": 0.26}, "emptiest_Rh_site_before_it_was_emptied": {"height_A": 1.27, "neighbours_A": {"Rh": [2.53, 2.65, 2.65, 2.65, 2.65, 2.66, 2.69, 2.69, 2.74, 2.74, 2.74]}, "next_atom_beyond_those_A": 3.69, "Voronoi_volume_A3": 14.1}, "nearest_atom_to_that_site_now_A": 2.39, "Ru_to_that_A": 5.33, "over_the_lowest_form_eV": {"r²SCAN": 0.0}}, {"form": "B", "Ru": {"height_A": 2.29, "neighbours_A": {"Rh": [2.63, 2.63, 2.65, 2.66, 2.67, 2.68, 2.69, 2.69, 2.69, 2.7, 2.71, 2.71]}, "next_atom_beyond_those_A": 3.77, "Voronoi_volume_A3": 13.6, "from_the_nearest_Rh_site_A": 0.04, "Bader_charge_e": 0.24}, "emptiest_Rh_site_before_it_was_emptied": {"height_A": 1.27, "neighbours_A": {"Rh": [2.53, 2.65, 2.65, 2.65, 2.65, 2.66, 2.69, 2.69, 2.74, 2.74, 2.74]}, "next_atom_beyond_those_A": 3.69, "Voronoi_volume_A3": 14.1}, "nearest_atom_to_that_site_now_A": 2.41, "Ru_to_that_A": 4.3, "over_the_lowest_form_eV": {"r²SCAN": 0.04}}, {"form": "C", "Ru": {"height_A": 2.31, "neighbours_A": {"Rh": [2.62, 2.64, 2.64, 2.67, 2.69, 2.69, 2.69, 2.69, 2.69, 2.7, 2.7, 2.7]}, "next_atom_beyond_those_A": 3.78, "Voronoi_volume_A3": 13.6, "from_the_nearest_Rh_site_A": 0.01, "Bader_charge_e": 0.23}, "emptiest_Rh_site_before_it_was_emptied": {"height_A": 1.27, "neighbours_A": {"Rh": [2.53, 2.65, 2.65, 2.65, 2.65, 2.66, 2.69, 2.69, 2.74, 2.74, 2.74]}, "next_atom_beyond_those_A": 3.69, "Voronoi_volume_A3": 14.1}, "nearest_atom_to_that_site_now_A": 2.39, "Ru_to_that_A": 4.63, "over_the_lowest_form_eV": {"r²SCAN": 0.07}}, {"form": "D", "Ru": {"height_A": 1.28, "neighbours_A": {"Rh": [2.5, 2.58, 2.58, 2.62, 2.63, 2.63, 2.67, 2.7, 2.72, 2.77]}, "next_atom_beyond_those_A": 3.6, "Voronoi_volume_A3": 14.8, "from_the_nearest_Rh_site_A": 0.03, "Bader_charge_e": 0.26}, "emptiest_Rh_site_before_it_was_emptied": {"height_A": 1.27, "neighbours_A": {"Rh": [2.53, 2.65, 2.65, 2.65, 2.65, 2.66, 2.69, 2.69, 2.74, 2.74, 2.74]}, "next_atom_beyond_those_A": 3.69, "Voronoi_volume_A3": 14.1}, "nearest_atom_to_that_site_now_A": 2.39, "Ru_to_that_A": 2.67, "over_the_lowest_form_eV": {"r²SCAN": 0.08}}, {"form": "E", "Ru": {"height_A": 2.31, "neighbours_A": {"Rh": [2.64, 2.64, 2.66, 2.66, 2.66, 2.66, 2.66, 2.67, 2.67, 2.7, 2.7]}, "next_atom_beyond_those_A": 3.75, "Voronoi_volume_A3": 14.5, "from_the_nearest_Rh_site_A": 0.02, "Bader_charge_e": 0.24}, "emptiest_Rh_site_before_it_was_emptied": {"height_A": 1.27, "neighbours_A": {"Rh": [2.53, 2.65, 2.65, 2.65, 2.65, 2.66, 2.69, 2.69, 2.74, 2.74, 2.74]}, "next_atom_beyond_those_A": 3.69, "Voronoi_volume_A3": 14.1}, "nearest_atom_to_that_site_now_A": 2.4, "Ru_to_that_A": 2.64, "over_the_lowest_form_eV": {"r²SCAN": 0.11}}, {"form": "F", "Ru": {"height_A": 1.29, "neighbours_A": {"Rh": [2.51, 2.57, 2.57, 2.64, 2.64, 2.66, 2.67, 2.69, 2.71, 2.71]}, "next_atom_beyond_those_A": 3.7, "Voronoi_volume_A3": 14.7, "from_the_nearest_Rh_site_A": 0.03, "Bader_charge_e": 0.25}, "emptiest_Rh_site_before_it_was_emptied": {"height_A": 2.33, "neighbours_A": {"Rh": [2.65, 2.65, 2.66, 2.69, 2.69, 2.7, 2.7, 2.7, 2.71, 2.71, 2.72, 2.72]}, "next_atom_beyond_those_A": 3.78, "Voronoi_volume_A3": 13.8}, "nearest_atom_to_that_site_now_A": 2.57, "Ru_to_that_A": 2.64, "over_the_lowest_form_eV": {"r²SCAN": 0.36}}], "lowest_form_over_the_lowest_state_of_Ru_here_eV": {"r²SCAN": 1.53, "PBEsol": 1.73, "RPBE": 1.41}, "main_hops": [{"hop": 1, "between_forms": ["D", "D"], "atoms_that_move_A": [["Ru", 2.66]], "Ru_at_the_top": {"height_A": 1.02, "neighbours_A": {"Rh": [2.43, 2.47, 2.54, 2.54, 2.62, 2.64]}, "next_atom_beyond_those_A": 2.93, "Voronoi_volume_A3": 16.3, "Bader_charge_e": 0.33, "moment_muB": 1.08}, "top_over_its_two_ends_eV": {"r²SCAN": [0.95, 0.95]}, "top_over_the_lowest_form_eV": {"r²SCAN": 1.02}}, {"hop": 2, "between_forms": ["E", "F"], "atoms_that_move_A": [["Ru", 2.63]], "Ru_at_the_top": {"height_A": 1.72, "neighbours_A": {"Rh": [2.46, 2.46, 2.49, 2.49]}, "next_atom_beyond_those_A": 2.86, "Voronoi_volume_A3": 16.7, "Bader_charge_e": 0.36, "moment_muB": 1.62}, "top_over_its_two_ends_eV": {"r²SCAN": [1.84, 1.58]}, "top_over_the_lowest_form_eV": {"r²SCAN": 1.94}}, {"hop": 3, "between_forms": ["one that isn't listed", "one that isn't listed"], "atoms_that_move_A": [["Ru", 2.59]], "Ru_at_the_top": {"height_A": 1.53, "neighbours_A": {"Rh": [2.38, 2.4, 2.48, 2.57, 2.69, 2.73]}, "next_atom_beyond_those_A": 3.17, "Voronoi_volume_A3": 16.8, "Bader_charge_e": 0.36, "moment_muB": 1.34}, "top_over_the_lowest_form_eV": {"r²SCAN": 1.97}}], "lowest_route_along_[1-10]": {"hops_in_a_repeat": 5, "repeat_A": {"[1-10]": 2.69, "[33-2]": 0.0}, "highest_hop": 1, "migration_barrier_eV": {"r²SCAN": 1.02, "PBEsol": 1.1, "RPBE": 0.99}}, "lowest_route_along_[33-2]": {"hops_in_a_repeat": 8, "repeat_A": {"[1-10]": 1.34, "[33-2]": 4.46}, "highest_hop": 3, "migration_barrier_eV": {"r²SCAN": 1.97, "PBEsol": 2.16, "RPBE": 1.91}}}, {"defect": "Ru as an interstitial, or on a site beside an interstitial Rh atom", "not_calculated": "The learned potential put this defect's forms, and any routes that it found, over 1 eV above another's."}], "result": {"in the perfect crystal": {"carried_in_r²SCAN_by": "Ru in place of Rh, with one Rh vacancy", "activation_energy_eV": {"r²SCAN": 3.91, "PBEsol": 4.44, "RPBE": 3.76}}, "along [1-10]": {"carried_in_r²SCAN_by": "Ru in place of Rh, with one Rh vacancy", "activation_energy_eV": {"r²SCAN": 2.55, "PBEsol": 2.83, "RPBE": 2.41}}, "along [33-2]": {"carried_in_r²SCAN_by": "Ru in place of Rh, with one Rh vacancy", "activation_energy_eV": {"r²SCAN": 3.49, "PBEsol": 3.89, "RPBE": 3.32}}, "segregation_energy_eV_negative_if_bound": {"r²SCAN": -0.01, "PBEsol": -0.01, "RPBE": 0.0}, "easiest_top_over_the_lowest_state_in_the_perfect_crystal_eV": {"r²SCAN": 2.54, "PBEsol": 2.83, "RPBE": 2.4}, "easiest_direction_less_the_perfect_crystal_eV": {"r²SCAN": -1.36, "PBEsol": -1.6, "RPBE": -1.35}, "agreement": "The methods agree on the sign. In r²SCAN, PBEsol and RPBE the activation energy is lower along the boundary. They span 0.25 eV, or 16% of the largest.", "with_the_segregation_energy_counted": {"about": "That difference plus the segregation energy is the change in the activation energy of the flux of Ru, while it's dilute and in equilibrium with the perfect crystal. A strongly bound one soon fills its sites, and then gains less.", "easiest_direction_less_the_perfect_crystal_eV": {"r²SCAN": -1.37, "PBEsol": -1.61, "RPBE": -1.36}, "agreement": "The methods agree on the sign. In r²SCAN, PBEsol and RPBE that flux has a lower activation energy along the boundary. They span 0.25 eV, or 16% of the largest."}, "log10_rates": {"about": "The common logarithm of (kT/h) exp(−E/kT), per second, with that activation energy as E. The prefactor is assumed, and entropies and correlation are left out, so it may be off by a few powers of ten.", "at_100_C": {"easiest direction": {"r²SCAN": -21.5, "PBEsol": -25.3, "RPBE": -19.7, "spread": 5.6}, "perfect crystal": {"r²SCAN": -39.9, "PBEsol": -47.1, "RPBE": -37.9, "spread": 9.2}}, "at_400_C": {"easiest direction": {"r²SCAN": -5.9, "PBEsol": -8.0, "RPBE": -4.9, "spread": 3.1}, "perfect crystal": {"r²SCAN": -16.1, "PBEsol": -20.1, "RPBE": -15.0, "spread": 5.1}}}}, "structures": {"of": "Ru in place of Rh, with one Rh vacancy, at the boundary, relaxed in r²SCAN", "cell_A": [[9.4061, 4.4566, 0.0], [0.0, 8.9132, 0.0], [0.0, 0.0, 27.7499]], "boundary_at_z_A": 13.87, "symbols": "Rh Rh Rh Rh Rh Rh Rh Rh Rh Rh Rh Rh Rh Rh Rh Rh Rh Rh Rh Rh Rh Rh Rh Rh Rh Rh Rh Rh Rh Rh Rh Rh Rh Rh Rh Rh Rh Rh Rh Rh Rh Rh Rh Rh Rh Rh Rh Rh Rh Rh Rh Rh Rh Rh Rh Rh Rh Rh Rh Rh Rh Rh Rh Rh Rh Rh Rh Rh Rh Rh Rh Rh Rh Rh Rh Rh Rh Rh Rh Rh Rh Rh Rh Rh Rh Rh Rh Rh Rh Rh Rh Rh Rh Rh Rh Rh Rh Rh Rh Rh Rh Rh Rh Rh Rh Rh Rh Rh Rh Rh Rh Rh Rh Rh Rh Rh Rh Rh Rh Rh Rh Rh Rh Rh Rh Rh Rh Rh Rh Rh Rh Rh Rh Rh Rh Rh Rh Rh Rh Rh Rh Rh Rh Rh Rh Rh Rh Rh Rh Rh Rh Rh Rh Rh Rh Rh Rh Rh Rh Rh Rh Rh Rh Rh Rh Rh Ru", "lowest_form_A": [[1.34, 3.24, 0.0], [2.69, 1.21, 1.27], [2.69, 1.21, 26.48], [2.69, 7.7, 0.0], [4.03, 5.67, 1.27], [4.03, 5.67, 26.48], [4.03, 12.15, 0.0], [5.38, 10.12, 1.27], [5.38, 10.12, 26.48], [5.38, 7.7, 0.0], [6.72, 5.67, 1.27], [6.72, 5.67, 26.48], [6.72, 12.15, 0.0], [8.06, 10.12, 1.27], [8.06, 10.12, 26.48], [8.06, 7.7, 0.0], [9.41, 5.67, 1.27], [9.41, 5.67, 26.48], [9.41, 12.15, 0.0], [10.75, 10.12, 1.27], [10.75, 10.12, 26.48], [2.68, 3.65, 2.33], [1.34, 1.63, 3.52], [1.34, 4.05, 4.66], [2.68, 2.03, 5.8], [1.34, 0.0, 6.95], [1.35, 2.43, 8.11], [2.69, 0.42, 9.25], [1.35, 0.82, 11.55], [1.33, 3.26, 12.6], [2.69, 1.21, 13.86], [1.34, 3.25, 15.14], [1.34, 0.81, 16.19], [2.68, 2.83, 17.38], [2.69, 0.41, 18.51], [1.34, 2.43, 19.66], [1.34, 0.0, 20.8], [2.68, 2.02, 21.95], [1.34, 4.05, 23.09], [1.34, 1.63, 24.24], [2.68, 3.65, 25.42], [4.03, 8.11, 2.33], [2.69, 6.08, 3.51], [2.69, 8.51, 4.66], [4.03, 6.48, 5.8], [2.69, 4.46, 6.94], [2.69, 6.88, 8.1], [4.03, 4.86, 9.25], [4.05, 7.3, 10.4], [2.7, 5.28, 11.55], [2.72, 7.71, 12.61], [4.03, 5.69, 13.86], [2.69, 7.7, 15.12], [2.69, 5.26, 16.19], [4.04, 7.29, 17.35], [4.03, 4.86, 18.5], [2.7, 6.89, 19.64], [2.69, 4.46, 20.8], [4.03, 6.48, 21.95], [2.69, 8.51, 23.1], [2.69, 6.08, 24.24], [4.03, 8.1, 25.42], [5.37, 12.56, 2.33], [4.03, 10.54, 3.51], [4.03, 12.96, 4.65], [5.38, 10.94, 5.79], [4.03, 8.92, 6.95], [4.03, 11.35, 8.1], [5.38, 9.33, 9.26], [5.36, 11.76, 10.38], [4.04, 9.71, 11.56], [4.03, 12.17, 12.61], [5.37, 10.14, 13.86], [4.02, 12.16, 15.13], [4.04, 9.72, 16.18], [5.37, 11.74, 17.37], [5.37, 9.32, 18.5], [4.03, 11.35, 19.66], [4.03, 8.92, 20.8], [5.37, 10.94, 21.95], [4.03, 12.97, 23.1], [4.03, 10.54, 24.24], [5.37, 12.56, 25.42], [6.72, 8.11, 2.33], [5.37, 6.08, 3.51], [5.37, 8.51, 4.65], [6.72, 6.48, 5.8], [5.37, 4.46, 6.95], [5.38, 6.9, 8.1], [6.71, 4.87, 9.24], [6.68, 7.3, 10.4], [5.38, 5.31, 11.58], [6.71, 5.7, 13.86], [5.37, 7.72, 15.0], [5.37, 5.28, 16.16], [6.7, 7.29, 17.34], [6.71, 4.86, 18.5], [5.37, 6.89, 19.64], [5.37, 4.46, 20.8], [6.72, 6.48, 21.95], [5.37, 8.51, 23.1], [5.37, 6.08, 24.24], [6.72, 8.1, 25.42], [8.06, 12.56, 2.33], [6.72, 10.54, 3.51], [6.72, 12.96, 4.65], [8.06, 10.94, 5.8], [6.72, 8.92, 6.95], [6.72, 11.35, 8.09], [8.06, 9.32, 9.24], [8.06, 11.74, 10.38], [6.7, 9.7, 11.57], [6.72, 12.17, 12.61], [8.05, 10.12, 13.86], [6.72, 12.16, 15.13], [6.71, 9.72, 16.18], [8.06, 11.74, 17.37], [8.06, 9.32, 18.51], [6.72, 11.35, 19.66], [6.72, 8.92, 20.8], [8.06, 10.94, 21.95], [6.72, 12.97, 23.1], [6.72, 10.54, 24.24], [8.06, 12.56, 25.42], [9.4, 8.11, 2.33], [8.06, 6.08, 3.51], [8.06, 8.51, 4.65], [9.4, 6.48, 5.81], [8.06, 4.46, 6.94], [8.06, 6.89, 8.1], [9.4, 4.85, 9.24], [9.41, 7.29, 10.37], [8.04, 5.29, 11.55], [8.02, 7.71, 12.6], [9.4, 5.67, 13.87], [8.06, 7.7, 15.12], [8.06, 5.27, 16.19], [9.4, 7.29, 17.37], [9.4, 4.86, 18.51], [8.05, 6.89, 19.64], [8.06, 4.46, 20.8], [9.4, 6.48, 21.95], [8.06, 8.51, 23.1], [8.06, 6.08, 24.24], [9.4, 8.1, 25.42], [10.75, 12.56, 2.33], [9.41, 10.54, 3.51], [9.4, 12.96, 4.66], [10.75, 10.94, 5.81], [9.41, 8.91, 6.95], [9.4, 11.35, 8.09], [10.76, 9.3, 9.25], [10.76, 11.75, 10.38], [9.4, 9.73, 11.55], [9.41, 12.16, 12.61], [10.75, 10.13, 13.87], [9.4, 12.16, 15.14], [9.4, 9.72, 16.19], [10.75, 11.75, 17.37], [10.75, 9.32, 18.51], [9.41, 11.34, 19.66], [9.4, 8.91, 20.8], [10.75, 10.94, 21.95], [9.4, 12.97, 23.09], [9.4, 10.54, 24.24], [10.75, 12.56, 25.42], [2.69, 2.82, 10.39]], "top_of_the_easiest_route_A": [[1.34, 3.24, 0.0], [2.69, 1.21, 1.27], [2.69, 1.21, 26.48], [2.69, 7.7, 0.0], [4.03, 5.67, 1.27], [4.03, 5.67, 26.48], [4.03, 12.15, 0.0], [5.38, 10.12, 1.27], [5.38, 10.12, 26.48], [5.38, 7.7, 0.0], [6.72, 5.67, 1.27], [6.72, 5.67, 26.48], [6.72, 12.15, 0.0], [8.06, 10.12, 1.27], [8.06, 10.12, 26.48], [8.06, 7.7, 0.0], [9.41, 5.67, 1.27], [9.41, 5.67, 26.48], [9.41, 12.15, 0.0], [10.75, 10.12, 1.27], [10.75, 10.12, 26.48], [2.68, 3.66, 2.33], [1.34, 1.64, 3.51], [1.33, 4.07, 4.65], [2.68, 2.04, 5.79], [1.33, 0.03, 6.95], [1.33, 2.47, 8.1], [2.67, 0.47, 9.24], [2.66, 2.89, 10.39], [1.34, 0.9, 11.59], [2.66, 1.12, 13.92], [1.38, 3.21, 14.92], [1.35, 0.78, 16.18], [2.71, 2.8, 17.34], [2.7, 0.37, 18.5], [1.36, 2.41, 19.63], [1.35, -0.02, 20.8], [2.69, 2.01, 21.95], [1.35, 4.04, 23.1], [1.35, 1.62, 24.24], [2.69, 3.64, 25.42], [4.03, 8.11, 2.33], [2.68, 6.1, 3.51], [2.68, 8.52, 4.65], [4.02, 6.5, 5.8], [2.68, 4.48, 6.94], [2.67, 6.92, 8.09], [4.03, 4.9, 9.23], [4.01, 7.34, 10.38], [2.65, 5.36, 11.45], [2.66, 7.74, 12.61], [4.02, 5.61, 13.84], [2.71, 7.63, 15.14], [2.7, 5.21, 16.18], [4.05, 7.25, 17.37], [4.04, 4.83, 18.5], [2.7, 6.86, 19.66], [2.7, 4.44, 20.8], [4.04, 6.46, 21.95], [2.69, 8.49, 23.1], [2.69, 6.07, 24.24], [4.03, 8.1, 25.42], [5.37, 12.57, 2.33], [4.03, 10.55, 3.51], [4.02, 12.98, 4.65], [5.36, 10.96, 5.8], [4.02, 8.94, 6.95], [4.02, 11.38, 8.1], [5.35, 9.36, 9.25], [5.34, 11.78, 10.39], [4.0, 9.85, 11.62], [5.4, 10.11, 13.88], [4.08, 12.1, 15.07], [4.05, 9.68, 16.2], [5.4, 11.71, 17.39], [5.39, 9.28, 18.51], [4.04, 11.32, 19.64], [4.04, 8.89, 20.8], [5.38, 10.92, 21.95], [4.04, 12.95, 23.1], [4.04, 10.53, 24.24], [5.38, 12.56, 25.42], [6.71, 8.11, 2.33], [5.37, 6.1, 3.51], [5.37, 8.52, 4.65], [6.71, 6.5, 5.81], [5.36, 4.48, 6.94], [5.36, 6.92, 8.09], [6.71, 4.88, 9.24], [6.7, 7.3, 10.38], [5.34, 5.26, 11.56], [5.35, 7.73, 12.62], [6.71, 5.65, 13.86], [5.4, 7.68, 15.14], [5.39, 5.23, 16.19], [6.74, 7.26, 17.36], [6.74, 4.83, 18.51], [5.39, 6.86, 19.66], [5.38, 4.43, 20.8], [6.73, 6.46, 21.95], [5.38, 8.49, 23.1], [5.38, 6.07, 24.24], [6.72, 8.1, 25.42], [8.06, 12.57, 2.33], [6.71, 10.55, 3.51], [6.71, 12.98, 4.65], [8.04, 10.96, 5.8], [6.7, 8.94, 6.94], [6.7, 11.37, 8.09], [8.04, 9.34, 9.24], [8.04, 11.77, 10.38], [6.69, 9.75, 11.56], [6.68, 12.17, 12.61], [8.07, 10.1, 13.86], [6.73, 12.13, 15.13], [6.74, 9.7, 16.2], [8.08, 11.71, 17.37], [8.09, 9.29, 18.5], [6.74, 11.32, 19.67], [6.73, 8.89, 20.8], [8.07, 10.92, 21.95], [6.72, 12.95, 23.1], [6.72, 10.53, 24.24], [8.06, 12.56, 25.42], [9.4, 8.11, 2.33], [8.06, 6.1, 3.51], [8.05, 8.52, 4.65], [9.4, 6.5, 5.8], [8.05, 4.48, 6.94], [8.05, 6.92, 8.09], [9.39, 4.91, 9.24], [9.41, 7.33, 10.39], [8.06, 5.3, 11.55], [8.07, 7.72, 12.6], [9.38, 5.66, 13.87], [8.09, 7.67, 15.12], [8.08, 5.24, 16.19], [9.44, 7.26, 17.35], [9.42, 4.83, 18.5], [8.08, 6.86, 19.65], [8.07, 4.43, 20.8], [9.42, 6.46, 21.95], [8.07, 8.49, 23.1], [8.06, 6.08, 24.24], [9.41, 8.1, 25.42], [10.74, 12.57, 2.33], [9.4, 10.55, 3.51], [9.4, 12.98, 4.65], [10.74, 10.96, 5.8], [9.39, 8.94, 6.94], [9.39, 11.38, 8.09], [10.71, 9.37, 9.23], [10.72, 11.82, 10.37], [9.39, 9.73, 11.55], [9.39, 12.19, 12.61], [10.76, 10.09, 13.83], [9.42, 12.12, 15.13], [9.44, 9.68, 16.16], [10.77, 11.71, 17.37], [10.76, 9.29, 18.5], [9.42, 11.32, 19.66], [9.42, 8.89, 20.8], [10.76, 10.92, 21.95], [9.41, 12.95, 23.1], [9.41, 10.53, 24.24], [10.75, 12.56, 25.42], [3.01, 3.4, 12.85]]}, "notes_on_the_results": {"doubts": ["For Ru in place of Rh, with one Rh vacancy, at the boundary: the final single point at its highest point along [33-2] is magnetic, which lowers it by 0.07 eV in r²SCAN, and it wasn't relaxed in that state.", "For Ru in place of Rh, with one Rh vacancy, in the perfect crystal: the final single point at its highest point in any direction is magnetic, which lowers it by 0.15 eV in r²SCAN, and it wasn't relaxed in that state."]}, "run_times": ["search for forms and paths on the learned potential PET-MAD, 13 runs (107 to 168 atoms): 2 to 3,655 s each on 8 vCPUs (AMD EPYC, Intel Xeon).", "search for forms and paths on the learned potential PET-MAD, 2 runs (167 to 169 atoms): 746 to 4,450 s each on 16 vCPUs (AMD EPYC).", "r²SCAN relaxations of forms, paths and saddles in the DFT code, 32 runs (167 to 168 atoms): 258 to 2,851 s each on 16 vCPUs (AMD EPYC, Intel Xeon).", "r²SCAN single point, with a search for lower electronic states, in the DFT code, 6 runs (167 to 168 atoms): 79 to 93 s each on one H100.", "PBEsol stresses of the perfect crystal, for its lattice, in the DFT code (1 atoms): 6 s on 16 vCPUs (AMD EPYC).", "PBEsol single point, with a search for lower electronic states, in the DFT code, 8 runs (167 to 168 atoms): 30 to 60 s each on one H100.", "RPBE stresses of the perfect crystal, for its lattice, in the DFT code (1 atoms): 5 s on 16 vCPUs (AMD EPYC).", "RPBE single point, with a search for lower electronic states, in the DFT code, 7 runs (167 to 168 atoms): 33 to 58 s each on one H100.", "r²SCAN single point, with a search for lower electronic states, in the DFT code, 12 runs (107 to 167 atoms): 379 to 2,966 s each on 16 vCPUs (AMD EPYC, AMD EPYC 9755, Intel Xeon, Intel Xeon Platinum 8488C).", "r²SCAN single point, with a search for lower electronic states, in the DFT code, in which at least one calculation stopped for want of memory, 3 runs (167 atoms): 2,166 to 2,408 s each on 16 vCPUs (AMD EPYC, Intel Xeon).", "r²SCAN single point, with a search for lower electronic states, in the DFT code, 2 runs (108 to 168 atoms): 39 to 84 s each on one H200.", "RPBE single point, with a search for lower electronic states, in the DFT code (168 atoms): 39 s on one H200.", "r²SCAN relaxations of forms, paths and saddles in the DFT code, 6 runs (107 to 108 atoms): 170 to 867 s each on 8 vCPUs (AMD EPYC, Intel Xeon).", "PBEsol single point, with a search for lower electronic states, in the DFT code, 5 runs (107 to 108 atoms): 139 to 651 s each on 8 vCPUs (AMD EPYC, Intel Xeon).", "RPBE single point, with a search for lower electronic states, in the DFT code, 5 runs (107 to 108 atoms): 259 to 715 s each on 8 vCPUs (AMD EPYC, Intel Xeon)."]}